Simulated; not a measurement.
{"title": "Electromigration barriers: the Al antisite with a vacancy in Al2Y", "crystal": {"formula": "Al2Y", "structure": "C15", "space group": "Fd-3m (227)", "r²SCAN conventional cell's edges in Å, and its angles": [7.855, 7.855, 7.855, 90.0, 90.0, 90.0]}, "method": "Plane-wave PAW DFT in our DFT code, in a periodic cell of 96 sites, at the perfect crystal's lattice at 0 K, with no spin–orbit coupling or zero-point energy. The learned potential PET-MAD proposed the starting structures, and gives none of the values. Structures and vibrations are r²SCAN's, without spin, with 0.25 eV of Gaussian smearing and k-points about 0.23 Å⁻¹ apart. Energies are single points on an interpolated mesh that is three times as fine, extrapolated from 0.15 eV of smearing to none, each with a search for lower electronic and magnetic states at 0.40 Å⁻¹. PBEsol and RPBE take those structures, scaled to their own volumes of the crystal. The smooth cutoff's middle is 360 eV in r²SCAN and 360 eV in the others. Each energy is corrected to zero pressure, by r²SCAN's stress and bulk modulus.", "lab_check": "This method missed its lab check. The main method differed from the measured values of 12 energies of vacancies' formation and migration by 12% on average; 5 elements' activation energies of self-diffusion by 3% on average; 5 elements' diffusion coefficients at high temperatures by a factor of 6.9 on average (all too low); 7 tracers' activation energies in compounds by 27% on average (5 too high); and 4 tracers' diffusion coefficients in compounds by a factor of 110 on average (all too low). Those are in Al, Co, Cu, Mo, MoSi2, Ni2Si, Ni3Al, NiAl, TiAl and W, and we found no firm value for Ru, Rh or Ir. Only the compounds' tracers were outside our limits. Compounds were taken as exactly stoichiometric, though a slight excess of one element can move their energies by more than these misses.", "our_tests": "In r²SCAN, in five or six crystals of high symmetry, cells of over twice the size moved 24 single defects' formation energies by 2% on average (0.13 eV at most), and 10 vacancies' barriers by 2% (0.08 eV). One of those cells' 9 searches for an interstitial missed its lowest form, by 0.2 eV. Denser k-points moved such energies by under 1% on average, and prefactors by up to threefold. A second search, on another potential, repeated 20 of 20 defects' barriers, and VASP's single points differed on 13 by under 1% on average (0.04 eV at most). A search can still miss a lower form or route. ", "about": "As this defect travels it carries 1 Al atom with it and 2 Y atoms the other way. A migration barrier is the highest saddle of the lowest route found on which the defect advances without end, over the lowest form that has the same atoms, which needn't lie on that route. How much it carries depends on its number too, so the activation energy adds its formation energy, with atoms taken from or given to the bulk. That is an effective energy at 300 °C, with the chemical potentials that the bulk's single defects set at the exact composition. Rates are from classical harmonic transition-state theory, with the forms in equilibrium with each other, and are poor for barriers under about 0.15 eV. All methods use r²SCAN's vibrations of all the free atoms, in which any mode under 1.0 THz counts as that, but for a saddle's unstable one. Diffusion is that of a walk on the listed hops. A hop with no prefactor of its own takes that of r²SCAN's limiting one, and a form with no vibrations of its own takes the entropy of r²SCAN's lowest. The walk's count of parallel paths can be threefold off. The temperatures stand for a working chip, an accelerated test and the hottest step in making its wiring, at zero pressure. The current's force isn't calculated here. Lengths are in Å, volumes in Å³, charges in e and moments in μB. Bader charges are rough, and are left out where the program found their basins unstable.", "search": {"about": "The potential tried hops of near atoms of either element into an empty site, and of two in a chain where one alone fell back. The defect had to stay within about 5 Å across, with at most three further misplaced atoms or empty sites. It sought no saddle over 7 eV. r²SCAN screened the likely hops by single points, and refined the lowest routes by climbing-image elastic bands.", "on the potential": {"forms": 18, "elastic bands": 43}, "in r²SCAN": {"single points": 14, "relaxations": 3, "elastic bands": 3}}, "effective formation energy of its lowest form, eV": {"r²SCAN": 3.53, "PBEsol": 3.71, "RPBE": 3.28, "spread": "0.43 eV, or 12% of their mean size"}, "binding energy of form 1 against its parts far apart (Y vacancy and Al on Y's site), in eV, positive if bound": {"r²SCAN": -0.08, "PBEsol": -0.1, "RPBE": -0.09}, "supercell": [[7.8549, 7.8549, 7.8549], [-7.8549, 7.8549, 7.8549], [7.8549, -7.8549, 7.8549]], "perfect crystal, in r²SCAN": {"Al": {"mean Bader charge": -0.69, "mean Bader volume": 21.7}, "Y": {"mean Bader charge": 1.39, "mean Bader volume": 17.1}}, "forms, with energies over each method's lowest": [{"form": 1, "energy, eV": {"r²SCAN": 0.0, "PBEsol": 0.0, "RPBE": 0.0}, "in r²SCAN": {"parts": [{"part": "Y vacancy", "neighbours": {"Y": "1 at 3.11, 2 at 3.16, 1 at 3.23", "Al": "11 at 3.29 to 3.33, 1 at 3.37"}, "neighbours in the perfect cell": {"Al": "12 at 3.26", "Y": "4 at 3.40"}, "neighbours' mean Bader charges": {"Y": 1.45, "Al": -0.68}}, {"part": "Al on Y's site", "neighbours": {"Al": "2 at 2.93, 1 at 3.07, 2 at 3.17, 2 at 3.34, 1 at 3.46, 2 at 3.47, 2 at 3.61", "Y": "1 at 3.15, 2 at 3.22, 1 at 3.46"}, "Bader charge": -0.13, "Bader volume": 22.0}], "the parts' distances from each other, from an antisite's lattice site": [5.55], "structure": {"elements, in order": "Al65Y30", "positions": [[10.7852, -2.917, 10.7851], [2.9209, 2.9745, 4.8934], [-2.9614, 10.8292, 10.7757], [4.8928, 4.9746, 4.8928], [6.9286, 5.0, 6.9285], [6.9069, 2.9962, 8.891], [1.0362, 10.8511, 14.7617], [8.8737, 4.9586, 8.8736], [6.8699, 0.9773, 10.7894], [6.8874, -1.0046, 12.7393], [8.823, -0.9736, 10.7718], [8.8373, 0.9738, 12.7568], [2.9593, -2.9179, 2.9593], [10.7985, 2.9567, 12.7667], [-2.943, 2.9567, 10.7984], [4.8983, -2.923, 4.8983], [6.8415, -2.8987, 6.8416], [6.8258, -4.8528, 8.8013], [0.9463, 3.0021, 14.6805], [8.7768, -2.8749, 8.7768], [10.8085, 0.9728, 14.7264], [2.9754, 6.8439, 8.8163], [4.9341, 6.8811, 6.8905], [4.92, 8.838, 8.8398], [2.9673, 4.8925, 10.7747], [2.9415, 2.9458, 12.76], [4.9117, 2.9477, 10.7966], [4.8931, 4.8934, 12.7808], [-1.0033, 0.9702, 2.9784], [6.8593, 6.8546, 12.7854], [1.0044, -0.9726, 2.9984], [0.9763, 0.9634, 4.9217], [6.8465, 4.8935, 14.7523], [6.8586, 2.9376, 16.7096], [8.8264, 2.9405, 14.7372], [8.8069, 4.8903, 16.7251], [2.8988, 0.9517, 6.8925], [2.9157, -1.0086, 8.8585], [4.8552, -1.011, 6.8806], [4.8755, 0.9562, 8.8821], [-0.9622, 8.8066, 10.7535], [-0.9743, 6.8438, 12.7099], [1.0037, 6.8463, 10.7704], [1.0273, 8.8111, 12.7302], [2.9199, -2.9624, 10.8221], [2.9418, 10.8026, 12.7665], [-2.9497, 2.9458, 2.9415], [-2.9289, 4.8934, 4.893], [2.9346, 8.8321, 14.7247], [2.917, 6.8813, 16.6778], [4.8844, 6.8503, 14.7421], [4.9019, 8.8287, 16.692], [-0.9574, 4.8936, 6.8464], [-0.9725, 2.9406, 8.8263], [0.9999, 2.9377, 6.8584], [1.0154, 4.8904, 8.8067], [-0.9833, 0.9728, 10.8085], [6.8905, 6.8811, 20.6438], [0.9615, -1.011, 10.8303], [0.985, 0.9831, 12.7749], [2.9785, 0.9702, 14.7064], [-4.8564, 6.8824, 8.8594], [-2.9242, 6.8546, 6.8592], [-2.9329, 8.8182, 8.831], [2.2114, 2.0434, 2.2112], [0.1541, 0.1761, 0.154], [3.9981, 0.1577, 3.998], [5.9054, -1.9585, 9.7854], [3.887, -3.9328, 7.8566], [9.8019, 1.9643, 9.8018], [7.694, 0.1742, 7.694], [5.913, -5.8827, 5.9129], [11.7786, 0.0307, 11.7785], [1.9892, 5.8502, 5.8652], [0.0688, 3.8481, 3.8042], [1.9835, 1.9636, 9.7956], [-0.0296, -0.0289, 7.892], [5.9253, 5.9091, 9.8114], [4.0838, 3.7996, 7.7248], [5.8708, 1.9525, 13.771], [3.9225, -0.025, 11.781], [1.9643, -1.9295, 5.8779], [7.8565, 3.9228, 11.8145], [-1.9769, 5.9254, 9.8191], [-3.8952, 3.9228, 7.8565], [1.9409, 9.8185, 9.8382], [0.0373, 7.8259, 7.8251], [1.9306, 5.8963, 13.7602], [0.0017, 3.9221, 11.7417], [-1.9386, 1.9524, 5.8707], [3.9263, 7.8298, 11.7773], [5.8653, 5.8502, 17.6989], [3.8043, 3.8482, 15.7785], [-5.8982, 5.9092, 5.9252], [-0.1301, 11.6544, 11.9387]]}}}, {"form": 2, "energy, eV": {"r²SCAN": 0.22, "PBEsol": 0.2, "RPBE": 0.19}, "in r²SCAN": {"parts": ["Y vacancy", "Al on Y's site"], "the parts' distances from each other, from an antisite's lattice site": [3.4], "other atoms far off any site, with that distance": [["Al", 0.67]]}}, {"form": 3, "energy, eV": {"r²SCAN": 1.24, "PBEsol": 0.98, "RPBE": 1.06}, "in r²SCAN": {"parts": ["Al vacancy", "Al on Y's site", "Al on Y's site"], "the parts' distances from each other, from an antisite's lattice site": [3.26, 3.26, 5.55]}}], "hops, with energies likewise": [{"hop": 1, "from form": 2, "to form": 2, "moves": ["Al goes 2.06 Å along about ⟨111⟩, from Y's site to Y's site"], "saddle, eV": {"r²SCAN": 0.37, "PBEsol": 0.42, "RPBE": 0.38}}, {"hop": 2, "from form": 1, "to form": 2, "moves": ["Y goes 3.01 Å along about ⟨111⟩, from Y's site to Y's site"], "saddle, eV": {"r²SCAN": 0.95, "PBEsol": 0.95, "RPBE": 0.85}}, {"hop": 3, "from form": 1, "to form": 3, "moves": ["Al goes 3.31 Å along about ⟨2-11⟩, from Al's site to Y's site"], "saddle, eV": {"r²SCAN": 1.56, "PBEsol": 1.36, "RPBE": 1.35}, "r²SCAN Vineyard prefactor from form 1, THz": 20.0}], "directions": {"in any direction": {"the hops in one period of r²SCAN's route, each in some orientation and sense": [3, 3, 2, 1, 2, 3, 3, 2, 1, 2], "limiting hop": {"r²SCAN": 3, "PBEsol": 3, "RPBE": 3}, "migration barrier, eV": {"r²SCAN": 1.56, "PBEsol": 1.36, "RPBE": 1.35, "spread": "0.21 eV, or 15% of their mean size"}, "activation energy, with its formation, eV": {"r²SCAN": 5.09, "PBEsol": 5.07, "RPBE": 4.63, "spread": "0.46 eV, or 9% of their mean size"}, "r²SCAN migration volume": 2.8, "rates": {"r²SCAN unstable mode, i THz": 2.9, "r²SCAN Vineyard prefactor from form 1, in the fixed cell, THz": 20.0, "prefactor with thermal expansion, as used, THz": 38.0, "log10 of the passages over one such saddle each way, per second, over the number of defects in the lowest form": {"100 °C": {"r²SCAN": -7.5, "PBEsol": -4.8, "RPBE": -4.7, "spread": 2.8}, "300 °C": {"r²SCAN": -0.2, "PBEsol": 1.6, "RPBE": 1.7, "spread": 1.9}, "400 °C": {"r²SCAN": 1.9, "PBEsol": 3.4, "RPBE": 3.4, "spread": 1.5}}}, "log10 of the defect's own diffusion coefficient at 300 °C, in cm²/s": {"r²SCAN": -16.1, "PBEsol": -14.3, "RPBE": -14.2}, "limiting saddle, in r²SCAN": {"moving atoms": [{"element": "Al", "off the straight line": 0.34, "neighbours": {"Al": "2 at 2.60, 1 at 2.68", "Y": "1 at 2.93, 1 at 2.97"}}], "structure": {"elements, in order": "Al65Y30", "positions": [[10.8093, -2.8881, 10.8112], [4.6247, 2.5017, 5.4206], [-3.0258, 10.8136, 10.7228], [4.8522, 5.0386, 4.9065], [6.9108, 4.9734, 6.9447], [6.889, 2.9924, 8.8887], [1.0368, 10.8475, 14.765], [8.8612, 4.9397, 8.8681], [6.8635, 0.9777, 10.7935], [6.8907, -1.0084, 12.7408], [8.8135, -0.9741, 10.7752], [8.8305, 0.9786, 12.76], [2.9513, -2.9358, 2.9475], [10.7944, 2.9568, 12.769], [-2.9432, 2.9503, 10.7903], [4.8959, -2.9329, 4.8956], [6.8369, -2.9031, 6.8441], [6.8522, -4.8678, 8.8079], [0.9342, 2.9861, 14.687], [8.7669, -2.8555, 8.7806], [10.8045, 0.9848, 14.7339], [2.9602, 6.8701, 8.8385], [4.931, 6.8955, 6.9034], [4.9208, 8.8431, 8.8528], [2.9565, 4.9023, 10.8072], [2.9366, 2.9386, 12.7796], [4.9104, 2.944, 10.8236], [4.8893, 4.8956, 12.8], [-0.9811, 0.9652, 2.9539], [6.8814, 6.8737, 12.7913], [0.9808, -1.0007, 2.9723], [1.0322, 0.9927, 4.8981], [6.8407, 4.8932, 14.7609], [6.847, 2.9298, 16.7242], [8.8252, 2.9446, 14.7449], [8.806, 4.8895, 16.7266], [2.9516, 0.9861, 6.8732], [2.9285, -0.9984, 8.8518], [4.8596, -1.0143, 6.8799], [4.878, 0.968, 8.8822], [-0.9642, 8.7819, 10.7529], [-0.9909, 6.85, 12.7096], [0.9948, 6.8487, 10.7799], [1.0272, 8.8033, 12.7296], [2.9196, -2.9664, 10.8218], [2.9472, 10.7984, 12.7661], [-2.9302, 2.9487, 2.9426], [-2.922, 4.8912, 4.8888], [2.941, 8.8318, 14.7263], [2.9209, 6.8778, 16.6859], [4.8883, 6.8489, 14.7479], [4.9081, 8.8271, 16.6862], [-0.9479, 4.8949, 6.8448], [-0.9522, 2.9271, 8.8066], [1.0391, 2.9344, 6.8442], [1.0035, 4.8991, 8.8179], [-0.9854, 0.9686, 10.8044], [6.8807, 6.8698, 20.6465], [0.9612, -1.0166, 10.8285], [0.9851, 0.975, 12.7733], [2.9585, 0.9511, 14.71], [-4.8853, 6.8714, 8.8381], [-2.9254, 6.8433, 6.856], [-2.9193, 8.7902, 8.8168], [1.8789, 1.7051, 2.1483], [0.0946, 0.1147, 0.0896], [3.9357, 0.0514, 3.8877], [5.9084, -1.9613, 9.7876], [3.8893, -3.9319, 7.8602], [9.7949, 1.966, 9.8019], [7.6879, 0.1749, 7.69], [5.9062, -5.8808, 5.9112], [11.7773, 0.0422, 11.781], [1.9779, 5.9043, 5.8868], [0.111, 3.8402, 3.8085], [1.9788, 1.9517, 9.8034], [-0.0232, -0.0267, 7.8831], [5.9238, 5.9091, 9.8312], [4.0047, 3.9312, 7.8961], [5.858, 1.9591, 13.7851], [3.9286, -0.03, 11.7861], [1.9698, -1.9291, 5.8849], [7.851, 3.9168, 11.8272], [-1.9686, 5.9066, 9.8076], [-3.8915, 3.9082, 7.8459], [1.9398, 9.8151, 9.8462], [0.0306, 7.833, 7.8203], [1.9305, 5.8899, 13.7637], [-0.0029, 3.9156, 11.7466], [-1.9132, 1.963, 5.8586], [3.932, 7.8392, 11.7919], [5.8646, 5.8495, 17.6918], [3.7534, 3.8064, 15.8357], [-5.9061, 5.8876, 5.9198], [-0.1431, 11.6485, 11.9374]]}}}}, "for reference, copper's vacancy, calculated alike": {"migration barrier, eV": {"r²SCAN": 0.81, "PBEsol": 0.82, "RPBE": 0.69}, "activation energy, with its formation, eV": {"r²SCAN": 1.96, "PBEsol": 2.07, "RPBE": 1.68}}, "run_times": ["r²SCAN relaxation of the crystal, and its stresses in each functional, in our DFT code (6 atoms): 37 s on 16 vCPUs (AMD EPYC).", "r²SCAN relaxation in our DFT code (96 atoms): 11 s on 16 vCPUs (AMD EPYC).", "r²SCAN single point, with a search for lower electronic states, in our DFT code (96 atoms): 258 s on 16 vCPUs (AMD EPYC).", "PBEsol single point, with a search for lower electronic states, in our DFT code (96 atoms): 77 s on 16 vCPUs (AMD EPYC).", "RPBE single point, with a search for lower electronic states, in our DFT code (96 atoms): 100 s on 16 vCPUs (AMD EPYC).", "r²SCAN vibrations in our DFT code, 4 runs (95 to 96 atoms): 9 to 269 s each on one H200.", "search for forms and paths on a learned potential (95 atoms): 647 s on 16 vCPUs (AMD EPYC).", "r²SCAN single points on proposed structures in our DFT code, 3 runs (95 atoms): 7 to 12 s each on one H200.", "r²SCAN relaxation in our DFT code, 3 runs (95 atoms): 7 to 8 s each on one H200.", "r²SCAN climbing-image elastic band in our DFT code, 3 runs (95 atoms): 14 to 16 s each on one H200.", "r²SCAN single point, with a search for lower electronic states, in our DFT code, 6 runs (95 atoms): 13 to 19 s each on one H200.", "PBEsol single point, with a search for lower electronic states, in our DFT code, 6 runs (95 atoms): 10 to 11 s each on one H200.", "RPBE single point, with a search for lower electronic states, in our DFT code, 6 runs (95 atoms): 10 to 15 s each on one H200."]}